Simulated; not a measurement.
{"series": "Adsorption of the hydrides of Si, P, S and Cl on fluorinated rutile TiO₂(110), with 5.2 terminal F and 5.2 bridging F per nm²", "what_changes": "the element", "about": "These values are gathered from the members' own records, and the series may have further members that aren't given here. A pair of members is compared in the methods that have both. The methods disagree on it if two put it in opposite orders, each by more than any stated margin, and it's otherwise too close to tell if one is within that margin. Signs are counted likewise. A percentage is null where the mean size is within the margin. Agreement between methods doesn't show that they're right.", "quantities": [{"quantity": "adsorption energy, in eV", "methods_and_checks": ["Plane-wave PAW DFT, with one adsorbate in a periodic slab's cell. A learned potential proposed the poses, r²SCAN+rVV10 relaxed the best, and the other functionals took its lowest structure, which they relaxed again on metals and left as it was elsewhere, so another form may be lower in them. Each value is for the lowest structure found in which the adsorbate stays whole, counted from the clean slab and the free adsorbate, and is negative for binding. A member that reacted in every start, or in effect in its lowest structure, is missing. Reactions weren't searched for and no barrier was calculated, so a member with no remark on a lower product may be only metastable too. Members can also differ in their cell, as each one's coverage shows, and unlike surfaces in their slab's thickness and in how fully they're ended."], "members": [{"member": "SiH4", "note": "0.9 per nm²; no bond to the surface; counted from a metastable form of the clean slab; the search also met a lower product of a reaction, at -2.32 eV in r²SCAN+rVV10; that product may have a partly filled band, so its energy may depend more than usual on the coverage; its class is unchecked against measurements; its own record has a doubt", "r²SCAN+rVV10": -0.18, "rev-vdW-DF2": -0.15, "RPBE-D3": -0.19, "HSE06-D3": -0.26, "ωB97M-V": -0.2}, {"member": "H2S", "note": "0.9 per nm²; no bond to the surface; counted from a metastable form of the clean slab; its class is unchecked against measurements; its own record has a doubt", "r²SCAN+rVV10": -0.23, "rev-vdW-DF2": -0.21, "RPBE-D3": -0.23, "HSE06-D3": -0.27}, {"member": "HCl", "note": "0.9 per nm²; hydrogen-bonded; counted from a metastable form of the clean slab; its class is unchecked against measurements", "r²SCAN+rVV10": -0.22, "rev-vdW-DF2": -0.17, "RPBE-D3": -0.2, "HSE06-D3": -0.25, "ωB97M-V": -0.21}], "agreement": {"margin": 0.05, "all methods": {"on_each_member's_sign": {"agree": 3, "disagree": 0}, "on_each_pair's_order": {"agree": 0, "disagree": 0, "too_close_to_tell": 3}}, "rev-vdW-DF2 against r²SCAN+rVV10": {"on_each_member's_sign": {"agree": 3, "disagree": 0}, "on_each_pair's_order": {"agree": 0, "disagree": 0, "too_close_to_tell": 3}, "mean_difference": 0.0333, "mean_absolute_difference_as_percent_of_the_mean_size": 15.9, "mean_absolute_difference_in_changes_between_members_as_percent_of_their_mean_size": null}, "RPBE-D3 against r²SCAN+rVV10": {"on_each_member's_sign": {"agree": 3, "disagree": 0}, "on_each_pair's_order": {"agree": 0, "disagree": 0, "too_close_to_tell": 3}, "mean_difference": 0.00333, "mean_absolute_difference_as_percent_of_the_mean_size": 4.8, "mean_absolute_difference_in_changes_between_members_as_percent_of_their_mean_size": null}, "HSE06-D3 against r²SCAN+rVV10": {"on_each_member's_sign": {"agree": 3, "disagree": 0}, "on_each_pair's_order": {"agree": 0, "disagree": 0, "too_close_to_tell": 3}, "mean_difference": -0.05, "mean_absolute_difference_as_percent_of_the_mean_size": 23.8, "mean_absolute_difference_in_changes_between_members_as_percent_of_their_mean_size": null}, "ωB97M-V against r²SCAN+rVV10": {"on_each_member's_sign": {"agree": 2, "disagree": 0}, "on_each_pair's_order": {"agree": 0, "disagree": 0, "too_close_to_tell": 1}, "mean_difference": -0.005, "mean_absolute_difference_as_percent_of_the_mean_size": 7.5, "mean_absolute_difference_in_changes_between_members_as_percent_of_their_mean_size": null}}}]}